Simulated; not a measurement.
{"formula": "CmSiS3", "space_group": "P2_1/c", "property": "magnetic ground state among collinear orders", "method": {"name": "r²SCAN", "program": "dft", "known_error": "On compounds of Ce, Yb and the actinides in our tests, it told rightly whether a magnet has a net moment or is an antiferromagnet in 29 of 41, and gave moments to 30 of 43 that have no magnetic order."}, "notes": ["The moments are spins alone, and a site's is that within a sphere whose radius is about 0.4 of its atom's shortest bond.", "The values with spin–orbit coupling rest on a further run, with no atom moved and the spins started along c. All the others leave it out.", "Nearly all the compounds of Cm from which the hull is built are copies of like elements' compounds, so a missing competing phase is likelier than usual.", "The gap in r²SCAN is typically 20 to 30% too narrow, by our tests.", "With spin–orbit coupling a gap in r²SCAN is usually too narrow, so it needn't be nearer the real one than the gap without."], "caution": "Some of these results are doubtful; see the notes after them.", "structure": {"cell": {"a": 6.568, "b": 7.37, "c": 10.994, "beta": 123.88}, "sites": [["Cm", "4e", 0.2124, 0.1262, 0.253], ["Si", "4e", 0.147, 0.6045, 0.0677], ["S", "4e", 0.0665, 0.1802, 0.9282], ["S", "4e", 0.2871, 0.6868, 0.9434], ["S", "4e", 0.4124, 0.0175, 0.7689]], "relaxed_in": "r²SCAN", "starting_structure": "a guess, made by putting other elements into another crystal's structure, with its cell estimated from like compounds, by learned potentials and a fit to DFT's volumes"}, "values": {"magnetic_order": "ferromagnetic", "kind_of_order_is_decided_in_this_method": false, "net_moment_μB_per_formula_unit": 7.0, "magnetisation_T": 0.74, "site_moments_μB": {"Cm": 6.74}, "with_spin_orbit": {"sizes_of_spin_moments_μB": {"Cm": 6.57}, "net_spin_moment_μB_per_formula_unit": 6.84}, "without_it_on_the_same_k_points": {"sizes_of_spin_moments_μB": {"Cm": 6.74}, "net_spin_moment_μB_per_formula_unit": 7.0}, "list_of_orders": [{"order": "parallel spins", "energy_meV_per_magnetic_atom": 0}, {"order": "spins opposed in none of the Cm–Cm pairs at 4.60 Å, none at 4.94 Å, all at 4.99 Å, all at 5.30 Å, all at 5.79 Å and none at 6.04 Å", "energy_meV_per_magnetic_atom": 0.0}, {"order": "spins opposed in half of the Cm–Cm pairs at 4.60 Å, all at 4.94 Å, none at 4.99 Å, half at 5.30 Å, half at 5.79 Å and half at 6.04 Å", "energy_meV_per_magnetic_atom": 0.1}, {"order": "spins opposed in half of the Cm–Cm pairs at 4.60 Å, none at 4.94 Å, none at 4.99 Å, half at 5.30 Å, half at 5.79 Å and half at 6.04 Å", "energy_meV_per_magnetic_atom": 0.2}, {"order": "spins opposed in none of the Cm–Cm pairs at 4.60 Å, all at 4.94 Å, all at 4.99 Å, none at 5.30 Å, all at 5.79 Å and all at 6.04 Å", "energy_meV_per_magnetic_atom": 0.3}]}, "ground_state": {"method": "r²SCAN", "program": "dft", "energy_above_hull_meV_per_atom": 20}, "notes_on_the_results": {"notes": ["By their coarse meshes of k-points, the list's energies can be several meV off.", "The lowest orders that were compared lie within 1 meV per magnetic atom of each other, so in this method the crystal would order only below about 10 K, if at all, unless other pairs of spins couple more strongly.", "The magnetic order is undecided, since the lowest states are too close to rank with confidence. One of them has opposed spins and no net moment, and the values are for another. The pairs that S bridges at over 140° are Cm–S–Cm at 5.79 Å (142°) and 6.04 Å (152°).", "This is the lowest state found from 13 collinear starts. The list's distances and energies, per Cm, are from rougher runs with fewer k-points, on the structure relaxed from parallel spins. With the full k-points, and relaxed only where that promised a gain, the best other state lies 0.1 meV per Cm higher. The gap depends on the order: in r²SCAN and on the same k-points, another state, with opposed spins and no net moment, has a gap that is 0.12 eV wider. The list leaves out further states, from +0.2 up."]}}